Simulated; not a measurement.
{"formula": "K2EuSi4O10", "space_group": "P-1", "property": "Bader charges", "method": {"name": "r²SCAN, with Bader's analysis of the density", "program": "our DFT code", "known_error": "In our tests on over 100 crystals, our DFT code's and VASP's mean charges of an element differed by 0.01 e in the median, and by about 0.3 e at most, in perchlorates, where our DFT code's match a calculation with all the electrons."}, "notes": ["Sites are numbered by element in the order of the structure's list, and are given only where an element's atoms differ by 0.05 e or more.", "A Bader charge is not an oxidation state: in a salt it's usually smaller, and in an alloy it also counts how the atoms share the space.", "Our own script averages the atoms' charges, and gives any maximum of the density on a bond between two like atoms of a non-metal or metalloid to those atoms.", "The remaining notes are on the crystal's structure and ground state.", "r²SCAN can make the volume of a compound of divalent Eu 5% too small.", "r²SCAN puts europium's filled 4f states too high, so the real gap may be much wider than r²SCAN's.", "r²SCAN can choose the wrong magnetic order, or give one to a crystal that really has none."], "caution": "The crystal's structure or ground state is in some doubt; see the notes after the results.", "structure": {"cell": {"a": 7.097, "b": 8.611, "c": 10.418, "alpha": 104.72, "beta": 99.82, "gamma": 114.15}, "sites": [["K", "2i", 0.1543, 0.3269, 0.0037], ["K", "2i", 0.1988, 0.6761, 0.4273], ["Eu", "2i", 0.2665, 0.2164, 0.5985], ["Si", "2i", 0.1245, 0.8804, 0.7404], ["Si", "2i", 0.2828, 0.6241, 0.8179], ["Si", "2i", 0.3132, 0.1466, 0.2486], ["Si", "2i", 0.4007, 0.8184, 0.1394], ["O", "2i", 0.0716, 0.1324, 0.192], ["O", "2i", 0.0848, 0.9051, 0.5934], ["O", "2i", 0.1441, 0.6927, 0.723], ["O", "2i", 0.1787, 0.4097, 0.7536], ["O", "2i", 0.265, 0.686, 0.9755], ["O", "2i", 0.2763, 0.9393, 0.177], ["O", "2i", 0.3502, 0.0498, 0.8556], ["O", "2i", 0.4146, 0.2283, 0.4124], ["O", "2i", 0.3952, 0.6993, 0.2332], ["O", "2i", 0.4606, 0.2717, 0.1715]], "relaxed_in": "r²SCAN", "starting_structure": "a guess, made by putting other elements into another crystal's structure, and relaxing or resizing it with learned potentials"}, "values": {"mean_charges_e": {"K": 0.88, "Eu": 1.65, "Si": 3.33, "O": -1.67}, "charges_of_unlike_sites_e": {"O1": -1.7, "O2": -1.63, "O3": -1.7, "O4": -1.62, "O5": -1.7, "O6": -1.7, "O7": -1.7, "O8": -1.63, "O9": -1.63, "O10": -1.7}, "mean_basin_volumes_Å3": {"K": 21.1, "Eu": 21.6, "Si": 2.8, "O": 18.8}}, "ground_state": {"method": "r²SCAN", "program": "our DFT code", "energy_above_hull_meV_per_atom": 0, "magnetic_order": "antiferromagnetic", "kind_of_order_is_decided_in_this_method": false}, "notes_on_the_results": {"notes": ["The remaining notes are on the crystal's structure and ground state.", "The magnetic order is undecided, since the lowest states are too close to rank with confidence."]}, "run_times": {"this_property": ["Our DFT code, r²SCAN single point with Bader charges (68 atoms, 108 k-points, spin-polarised): 9.1 min on 16 vCPUs (Intel Xeon)."]}}